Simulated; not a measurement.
{"series": "Wet etching by OH⁻ with N(CH₃)₄⁺, with 3 further water molecules: MH₂ with two M′H₃ groups, one of which leaves", "what_changes": "the elements M and M′", "about": "These values are gathered from the members' own records, and the series may have further members that aren't given here. A pair of members is compared in the methods that have both. The methods disagree on it if two put it in opposite orders, each by more than any stated margin, and it's otherwise too close to tell if one is within that margin. Signs are counted likewise. A percentage is null where the mean size is within the margin. Agreement between methods doesn't show that they're right.", "quantities": [{"quantity": "the free-energy barrier at 25 °C, in kJ/mol, as the largest rise from the separate reactants, their complex or an intermediate", "methods_and_checks": ["Each cluster is a free molecule, whose name gives the bond that breaks after a dash, or as atoms 1 and 2 of its SMILES, and one step's rate isn't a film's etch rate. The functionals' values are def2-TZVPD single points by PySCF 2.15.1, in SMD water unless another continuum is named, on B3LYP-D4's structures, which a learned potential proposed, and with B3LYP-D4's vibrations. Any CCSD(T) is Psi4 1.11's DLPNO, with MP2's correction to the basis limit and ωB97M-V's solvation. The separate reactants are the cluster alone, and the etchant with its waters, each at 1 mol/L but for water, which is pure. Every method's barrier is along the path whose top is the lowest found by ωB97M-V, though it may start from a minimum beside that path, and every method's highest free energy is on that same path, which needn't be the lowest by the other methods. These calculations missed their check against measurements. ωB97M-V's barriers are 13 kJ/mol (17%) off on average for molecules in water, and order 49 of 53 clearly different pairs rightly, but its differences are about as far off as the measured ones are large. Against films' etch rates it's 27 kJ/mol (30%) off for Si, Ge and their compounds, and 44 (54%) too low for metals' oxides. It orders only 24 of 35 clear pairs of films rightly, and wrongly makes nitride faster than silica in dilute HF, and Ge slower than Si in H₂O₂.", "Water's own path also runs in such a bath, so a barrier above water's doesn't mean that this etchant slows the step.", "The etchant's parts start together, and the cost of bringing them together from a dilute bath is left out."], "members": [{"member": "SiH₂(SiH₃)–SiH₃", "note": "Associative. Its zero leaves out the coming together of C₄H₁₂N⁺ and OH⁻ from a dilute bath, whose free energy is +6 kJ/mol by ωB97M-V at 1 mol/L, from three waters round each.", "ωB97M-V": 45.8, "PBE0-D3(BJ)": 59.7, "r²SCAN-D4": 59.7, "LC-ωPBE-D3(BJ)": 69.4, "ωB97M-V in C-PCM": 40.2}, {"member": "SiH₂(GeH₃)–GeH₃", "note": "Associative. Its zero leaves out the coming together of C₄H₁₂N⁺ and OH⁻ from a dilute bath, whose free energy is +6 kJ/mol by ωB97M-V at 1 mol/L, from three waters round each.", "ωB97M-V": 44.3, "PBE0-D3(BJ)": 48.0, "r²SCAN-D4": 47.4, "LC-ωPBE-D3(BJ)": 49.2, "ωB97M-V in C-PCM": 37.7}, {"member": "GeH₂(SiH₃)–SiH₃", "note": "Direct. Its zero leaves out the coming together of C₄H₁₂N⁺ and OH⁻ from a dilute bath, whose free energy is +6 kJ/mol by ωB97M-V at 1 mol/L, from three waters round each.", "ωB97M-V": 115.1, "PBE0-D3(BJ)": 112.7, "r²SCAN-D4": 117.7, "LC-ωPBE-D3(BJ)": 123.2, "ωB97M-V in C-PCM": 107.3}, {"member": "GeH₂(GeH₃)–GeH₃", "note": "Direct. Its zero leaves out the coming together of C₄H₁₂N⁺ and OH⁻ from a dilute bath, whose free energy is +6 kJ/mol by ωB97M-V at 1 mol/L, from three waters round each.", "ωB97M-V": 100.5, "PBE0-D3(BJ)": 96.7, "r²SCAN-D4": 95.7, "LC-ωPBE-D3(BJ)": 107.2, "ωB97M-V in C-PCM": 94.0}], "agreement": {"margin": 4.0, "all methods": {"on_each_member's_sign": {"agree": 4, "disagree": 0}, "on_each_pair's_order": {"agree": 5, "disagree": 0, "too_close_to_tell": 1}}, "PBE0-D3(BJ) against ωB97M-V": {"on_each_member's_sign": {"agree": 4, "disagree": 0}, "on_each_pair's_order": {"agree": 5, "disagree": 0, "too_close_to_tell": 1}, "mean_difference": 2.85, "mean_absolute_difference_as_percent_of_the_mean_size": 7.8, "mean_absolute_difference_in_changes_between_members_as_percent_of_their_mean_size": 22.2}, "r²SCAN-D4 against ωB97M-V": {"on_each_member's_sign": {"agree": 4, "disagree": 0}, "on_each_pair's_order": {"agree": 5, "disagree": 0, "too_close_to_tell": 1}, "mean_difference": 3.7, "mean_absolute_difference_as_percent_of_the_mean_size": 8.0, "mean_absolute_difference_in_changes_between_members_as_percent_of_their_mean_size": 21.2}, "LC-ωPBE-D3(BJ) against ωB97M-V": {"on_each_member's_sign": {"agree": 4, "disagree": 0}, "on_each_pair's_order": {"agree": 5, "disagree": 0, "too_close_to_tell": 1}, "mean_difference": 10.8, "mean_absolute_difference_as_percent_of_the_mean_size": 14.2, "mean_absolute_difference_in_changes_between_members_as_percent_of_their_mean_size": 21.5}, "ωB97M-V in C-PCM against ωB97M-V": {"on_each_member's_sign": {"agree": 4, "disagree": 0}, "on_each_pair's_order": {"agree": 5, "disagree": 0, "too_close_to_tell": 1}, "mean_difference": -6.62, "mean_absolute_difference_as_percent_of_the_mean_size": 8.7, "mean_absolute_difference_in_changes_between_members_as_percent_of_their_mean_size": 2.5}}}, {"quantity": "the path's highest free energy above the separate reactants at 25 °C, in kJ/mol", "methods_and_checks": ["Each cluster is a free molecule, whose name gives the bond that breaks after a dash, or as atoms 1 and 2 of its SMILES, and one step's rate isn't a film's etch rate. The functionals' values are def2-TZVPD single points by PySCF 2.15.1, in SMD water unless another continuum is named, on B3LYP-D4's structures, which a learned potential proposed, and with B3LYP-D4's vibrations. Any CCSD(T) is Psi4 1.11's DLPNO, with MP2's correction to the basis limit and ωB97M-V's solvation. The separate reactants are the cluster alone, and the etchant with its waters, each at 1 mol/L but for water, which is pure. Every method's barrier is along the path whose top is the lowest found by ωB97M-V, though it may start from a minimum beside that path, and every method's highest free energy is on that same path, which needn't be the lowest by the other methods. These calculations missed their check against measurements. ωB97M-V's barriers are 13 kJ/mol (17%) off on average for molecules in water, and order 49 of 53 clearly different pairs rightly, but its differences are about as far off as the measured ones are large. Against films' etch rates it's 27 kJ/mol (30%) off for Si, Ge and their compounds, and 44 (54%) too low for metals' oxides. It orders only 24 of 35 clear pairs of films rightly, and wrongly makes nitride faster than silica in dilute HF, and Ge slower than Si in H₂O₂.", "Water's own path also runs in such a bath, so a barrier above water's doesn't mean that this etchant slows the step.", "The etchant's parts start together, and the cost of bringing them together from a dilute bath is left out."], "members": [{"member": "SiH₂(SiH₃)–SiH₃", "ωB97M-V": 45.8, "PBE0-D3(BJ)": 59.7, "r²SCAN-D4": 59.7, "LC-ωPBE-D3(BJ)": 69.4, "ωB97M-V in C-PCM": 40.2}, {"member": "SiH₂(GeH₃)–GeH₃", "ωB97M-V": 44.3, "PBE0-D3(BJ)": 48.0, "r²SCAN-D4": 47.4, "LC-ωPBE-D3(BJ)": 49.2, "ωB97M-V in C-PCM": 37.7}, {"member": "GeH₂(SiH₃)–SiH₃", "ωB97M-V": 115.1, "PBE0-D3(BJ)": 112.7, "r²SCAN-D4": 117.7, "LC-ωPBE-D3(BJ)": 123.2, "ωB97M-V in C-PCM": 107.3}, {"member": "GeH₂(GeH₃)–GeH₃", "ωB97M-V": 100.5, "PBE0-D3(BJ)": 96.7, "r²SCAN-D4": 95.7, "LC-ωPBE-D3(BJ)": 107.2, "ωB97M-V in C-PCM": 94.0}], "agreement": {"margin": 4.0, "all methods": {"on_each_member's_sign": {"agree": 4, "disagree": 0}, "on_each_pair's_order": {"agree": 5, "disagree": 0, "too_close_to_tell": 1}}, "PBE0-D3(BJ) against ωB97M-V": {"on_each_member's_sign": {"agree": 4, "disagree": 0}, "on_each_pair's_order": {"agree": 5, "disagree": 0, "too_close_to_tell": 1}, "mean_difference": 2.85, "mean_absolute_difference_as_percent_of_the_mean_size": 7.8, "mean_absolute_difference_in_changes_between_members_as_percent_of_their_mean_size": 22.2}, "r²SCAN-D4 against ωB97M-V": {"on_each_member's_sign": {"agree": 4, "disagree": 0}, "on_each_pair's_order": {"agree": 5, "disagree": 0, "too_close_to_tell": 1}, "mean_difference": 3.7, "mean_absolute_difference_as_percent_of_the_mean_size": 8.0, "mean_absolute_difference_in_changes_between_members_as_percent_of_their_mean_size": 21.2}, "LC-ωPBE-D3(BJ) against ωB97M-V": {"on_each_member's_sign": {"agree": 4, "disagree": 0}, "on_each_pair's_order": {"agree": 5, "disagree": 0, "too_close_to_tell": 1}, "mean_difference": 10.8, "mean_absolute_difference_as_percent_of_the_mean_size": 14.2, "mean_absolute_difference_in_changes_between_members_as_percent_of_their_mean_size": 21.5}, "ωB97M-V in C-PCM against ωB97M-V": {"on_each_member's_sign": {"agree": 4, "disagree": 0}, "on_each_pair's_order": {"agree": 5, "disagree": 0, "too_close_to_tell": 1}, "mean_difference": -6.62, "mean_absolute_difference_as_percent_of_the_mean_size": 8.7, "mean_absolute_difference_in_changes_between_members_as_percent_of_their_mean_size": 2.5}}}]}